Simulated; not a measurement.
{"series": "Co at the Σ11 (113)[1-10] symmetric tilt boundary of fcc metals", "what_changes": "the host", "about": "These values are gathered from the members' own records, and the series may have further members that aren't given here. A pair of members is compared in the methods that have both. The methods disagree on it if two put it in opposite orders, each by more than any stated margin, and it's otherwise too close to tell if one is within that margin. Signs are counted likewise. A percentage is null where the mean size is within the margin. Agreement between methods doesn't show that they're right.", "quantities": [{"quantity": "segregation energy, in eV: the guest's lowest form at the boundary less its lowest in the bulk, so negative where it's bound", "methods_and_checks": ["r²SCAN relaxations, from a learned potential's search, with the other methods as single points on those structures, scaled to their own lattices. They're at 0 K, with one guest in a small periodic cell. In our tests on 14 cases in metals, twice the area moved the lowest segregation energy by 0.04 eV on average (6% of the mean size, and at most 0.20 eV), and the change in the work of separation by 0.05 eV on average (5% of the mean size, and at most 0.39 eV). Harder searches on other potentials found a form over 0.05 eV lower, in the bulk or at the boundary, in none of 40 random cases, and on the faces in 1 of 40. This sort missed its lab check, of segregation energies in metals. Differences between guests' enthalpies in one metal were off by 0.43 eV, or 139% of their measured size. The median of three of our higher-energy boundaries stood for a polycrystal. Ours is the lowest site's energy at 0 K, while a measurement is made hot, and averages over many sites."], "members": [{"member": "Cu", "r²SCAN": 0.0, "PBEsol": 0.04, "RPBE": 0.01}, {"member": "Rh"}, {"member": "Ir", "r²SCAN": -0.12, "PBEsol": -0.11, "RPBE": -0.11}]}, {"quantity": "change in the ideal work of separation, in eV for each guest, when the boundary is parted into two free faces, with the guest in its lowest form on or just under either face", "methods_and_checks": ["r²SCAN relaxations, from a learned potential's search, with the other methods as single points on those structures, scaled to their own lattices. They're at 0 K, with one guest in a small periodic cell. In our tests on 14 cases in metals, twice the area moved the lowest segregation energy by 0.04 eV on average (6% of the mean size, and at most 0.20 eV), and the change in the work of separation by 0.05 eV on average (5% of the mean size, and at most 0.39 eV). Harder searches on other potentials found a form over 0.05 eV lower, in the bulk or at the boundary, in none of 40 random cases, and on the faces in 1 of 40. This sort passed its lab check, of the sign of a guest's effect on cohesion in metals. Most of those measurements are loose, and the size of the change is unchecked."], "members": [{"member": "Cu", "r²SCAN": 0.0, "PBEsol": -0.05, "RPBE": -0.04}, {"member": "Rh", "r²SCAN": -0.14, "PBEsol": -0.07, "RPBE": -0.07}, {"member": "Ir", "note": "In r²SCAN, on the faces, the final single point has forces of up to 0.30 eV/Å, so the form may lie somewhat lower.", "r²SCAN": -0.24}]}]}